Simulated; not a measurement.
{"property": "cleavage", "host": "Si", "host_structure": "diamond-cubic", "plane": "(2 1 0)", "series": ["The cleavage of diamond-cubic Si", "The cleavage of diamond-cubic crystals on (2 1 0)"], "definition": "The work of separation is the energy to part the crystal at a cut, per unit area, and so is the sum of the two new faces' energies. The rigid one moves the two sides apart with no atom relaxed, and the traction is its slope with the opening. The cut is the one with the lowest relaxed work that was found in the plane's own cell, and the lowest work also counts any wider cell that was searched. Griffith's toughness is the stress intensity at which a sharp mode-I crack on this plane releases the lowest work, by anisotropic elasticity in plane strain. It is given as a range over the directions of the crack's front. It leaves out lattice trapping and plastic flow, so a ductile metal's real toughness is far higher. The z axis is the plane's normal, so a slab's upper face is (2 1 0).", "method": "r²SCAN in VASP 6.6.1 (a patched build), on 30 atoms that are 18.2 Å thick, in a cell of 5.44 × 6.66 Å at 66°, with about 12.5 Å of vacuum once they're apart. The learned potential PET-MAD ranked 2 cuts of the plane's own cell, and searched the lowest for other forms, in 34 relaxations from shakes and bursts of heat. It searched 3 doubled cells likewise, for reconstructions and stepped cuts, in 2934 more. r²SCAN then relaxed the starts that are listed, and every value and structure here is DFT's. No atom was added or removed, and a reconstruction of a longer period would be missed. Proposed forms in which a layer peels off, or a whole dense plane of a clean face slides onto other sites, were left out, since in a metastable crystal they begin another phase. The slab's middle, with 8 of its atoms, was held as in the crystal. The rest was relaxed on 15 k-points, and the energy is on 45 k-points, with Gaussian smearing of 0.1 eV and, where its faces differ, a dipole correction. A relaxation had that only if the slab has a gap and its two vacuum levels differ by over 1 eV. The closed cell has the same points in the plane, and its cut was opened by lengthening its third vector, with fewer points along that as it opens. All values are from plane waves to 600 eV and the PAW dataset Si. Stresses were corrected for the basis's Pulay stress. Moments, parallel on each face, were tried on the atoms that lose bonds, in the rigid cut and in any low slab with a gap under 0.6 eV. A magnetic state is given if it's over 4 meV lower, so where moments are just setting in, a traction can be too high by a few per cent of the peak. PBEsol and r²SCAN+rVV10 repeated the key energies, and the traction at r²SCAN's peak, as single points on its structures, strained to their own lattices, but for r²SCAN+rVV10, which is on r²SCAN's. HSE06 repeated the relaxed work on the unstrained structures and 8 k-points, with r²SCAN's change to the finer mesh added. The other functionals had the starting moments of r²SCAN's magnetic states, and tried no others. Bader's charges are from critic2. Its grid moves them by up to 0.03 e among the perfect crystal's like atoms, whose mean is given. In Si's buckled faces they make the raised atoms positive, though those are usually held to take the electrons, so they aren't a measure of how the dangling bonds are filled. Neighbours are listed out to 2.87 Å, or to 1.22 times the nearest one's distance if that is more, and gaps are those on the k-mesh. There is no spin–orbit coupling, zero-point motion or temperature.", "known_errors": "On the cases calculated so far, the main method missed its check against published measurements, most of them taken from abstracts or at second hand: Griffith's toughness was off by 31% (0.18 MPa√m) at the median of 37 measured planes of brittle crystals, and too low in 25, and the order was right in 92% of the pairs whose measurements differ by over 30%. The plane of lowest toughness was one that is seen to cleave most readily in 36 of 47 crystals. In a sample of planes, a finer k-mesh or a thicker slab moved the work by under 1%, but by 3% where a face reconstructs deeply. Single points in a second code, our DFT code, on the same structures gave most works within 2%, and all within about 4%. With dispersion a slab still attracts its images: twice the vacuum raised such functionals' works by up to 0.013 J/m², which is 3% of a layered crystal's. A harder search of the wider cells was then added wherever a wider form competes, except in metallic elements, but such a plane may have a still lower one. The traction is that of the cut of the lowest rigid work, and on the learned potential another cut's peak is over 10% lower in 4% of planes.", "doubts": ["Some of these results are doubtful; see the notes after them."], "rigid_work_of_separation_J_per_m2": {"r2SCAN": 4.5, "PBEsol": 4.29, "r2SCAN+rVV10": 4.76}, "relaxed_work_of_separation_J_per_m2": {"r2SCAN": 3.41, "PBEsol": 3.13, "r2SCAN+rVV10": 3.67, "HSE06": 3.44}, "relaxed_work_of_separation_in_a_wider_cell_J_per_m2": {"r2SCAN": 3.25, "PBEsol": 2.98, "r2SCAN+rVV10": 3.52, "HSE06": 3.27}, "agreement_on_the_lowest_work": "The methods span 0.54 J/m², or 17% of their mean size.", "peak_traction_GPa": {"r2SCAN": 30.6, "PBEsol": 28.7, "r2SCAN+rVV10": 31.0}, "agreement_on_the_traction": "The methods span 2.3 GPa, or 8% of their mean size.", "opening_at_the_peak_r2SCAN_ang": 0.8, "Griffith_toughness_r2SCAN_MPa_sqrt_m": [0.74, 0.76], "stiffness_along_the_normal_r2SCAN_GPa": 187, "cut": {"bonds_broken_in_the_cell": "4 Si–Si of 2.36 Å", "outermost_atoms": "1 Si on both faces", "gap_between_its_atomic_planes_ang": 0.61, "bonds_broken_per_nm2": 12.1, "rigid_work_per_broken_bond_r2SCAN_eV": 2.32}, "perfect_crystal_r2SCAN": {"space_group": "Fd-3m (227)", "conventional_cell_to_which_the_indices_refer": {"a_ang": 5.44}, "gap_eV": 0.8, "atoms": [{"element": "Si", "neighbours_ang": "4 Si at 2.356", "bader_charge_e": 0.0}]}, "rigid_opening_r2SCAN": {"columns": ["opening_ang", "energy_J_per_m2", "traction_GPa", "gap_eV", "largest_moment_muB"], "rows": ["0 | 0.0 | 0.0 | 0.79 | –", "0.15 | 0.095 | 12.1 | 0.75 | –", "0.3 | 0.344 | 20.5 | 0.67 | –", "0.45 | 0.696 | 26.0 | 0.53 | –", "0.6 | 1.112 | 29.1 | 0.36 | –", "0.8 | 1.714 | 30.6 | 0.1 | –", "1.05 | 2.466 | 28.8 | 0.0 | –", "1.4 | 3.346 | 20.2 | 0.0 | –", "1.9 | 4.021 | 8.06 | 0.0 | 0.16", "2.6 | 4.303 | 2.59 | 0.25 | 0.22", "3.6 | 4.466 | 0.44 | 0.0 | 0.18", "apart | 4.499 | – | 0.0 | 0.18"]}, "starts_on_the_coarser_mesh_r2SCAN": [{"start": "the rigid cut", "work_J_per_m2": 3.41, "ended": "as the one given"}, {"start": "a shake of the best", "work_J_per_m2": 3.41}, {"start": "the potential's lowest", "cells": 2, "cut": "another, which is stepped", "work_J_per_m2": 3.25, "ended": "as the one given"}, {"start": "the potential's lowest", "cells": 2, "work_J_per_m2": 3.25}, {"start": "a shake of the best", "cells": 2, "cut": "another, which is stepped", "work_J_per_m2": 3.25}], "relaxed_slab_r2SCAN": {"slab_gap_eV": 0.28, "ionisation_energy_of_the_highest_filled_level_which_may_be_a_surface_state_eV": 5.02, "outermost_atoms_of_either_face": [{"element": "Si", "depth_ang": 0.0, "moved_outwards_ang": -0.13, "moved_sideways_ang": 0.75, "neighbours_ang": "1 Si at 2.335, 1 Si at 2.416, 1 Si at 2.808", "bader_charge_e": 0.19}, {"element": "Si", "depth_ang": 0.83, "moved_outwards_ang": -0.35, "moved_sideways_ang": 0.52, "neighbours_ang": "1 Si at 2.335, 1 Si at 2.370, 1 Si at 2.515", "bader_charge_e": -0.21}, {"element": "Si", "depth_ang": 1.04, "moved_outwards_ang": 0.05, "moved_sideways_ang": 0.3, "neighbours_ang": "1 Si at 2.348, 1 Si at 2.381, 1 Si at 2.515, 1 Si at 2.808", "bader_charge_e": -0.04}, {"element": "Si", "depth_ang": 1.61, "moved_outwards_ang": 0.08, "moved_sideways_ang": 0.07, "neighbours_ang": "1 Si at 2.365, 1 Si at 2.381, 1 Si at 2.416, 1 Si at 2.426", "bader_charge_e": 0.06}, {"element": "Si", "depth_ang": 2.24, "moved_outwards_ang": 0.06, "moved_sideways_ang": 0.06, "neighbours_ang": "1 Si at 2.349, 1 Si at 2.370, 1 Si at 2.405, 1 Si at 2.426", "bader_charge_e": -0.01}], "structure": {"cell_ang": [[5.44, 0.0, 0.0], [2.72, 6.082, 0.0], [0.0, 0.0, 30.1]], "atoms_ang": ["Si -1.862 1.160 6.380", "Si 0.470 -7.070 7.208", "Si -1.125 -3.228 7.419", "Si -0.065 -10.918 7.993", "Si -1.402 -6.728 8.620", "Si 0.015 -14.633 9.326", "Si -1.317 -10.357 9.920", "Si -0.011 -18.244 10.472", "Si -1.369 -13.987 11.113", "Si 0.014 -21.900 11.744", "Si -1.350 -17.646 12.329", "Si 0.000 -25.545 12.940", "Si -1.360 -21.287 13.549", "Si 0.000 -29.194 14.157", "Si -1.360 -24.937 14.765", "Si 0.000 -32.843 15.373", "Si -1.360 -28.586 15.981", "Si 0.000 -36.493 16.590", "Si -1.360 -32.235 17.198", "Si -0.010 -40.134 17.809", "Si -1.374 -35.880 18.394", "Si 0.009 -43.793 19.025", "Si -1.349 -39.536 19.666", "Si -0.043 -47.423 20.218", "Si -1.375 -43.147 20.812", "Si 0.042 -51.052 21.518", "Si -1.295 -46.862 22.145", "Si -0.235 -54.552 22.719", "Si -1.830 -50.710 22.930", "Si 0.502 -58.940 23.758"]}}, "slab_in_the_wider_cell_r2SCAN": {"cell": "6.66 × 10.18 Å at 103°", "sort": "a stepped cut, which shares the atoms otherwise between the sides", "slab_gap_eV": 0.44, "ionisation_energy_of_the_highest_filled_level_which_may_be_a_surface_state_eV": 5.2, "outermost_atoms_of_either_face": [{"element": "Si", "depth_ang": 0.0, "neighbours_ang": "1 Si at 2.340, 1 Si at 2.508, 1 Si at 2.543", "bader_charge_e": 0.23}, {"element": "Si", "depth_ang": 0.31, "neighbours_ang": "1 Si at 2.281, 1 Si at 2.418, 1 Si at 2.545", "bader_charge_e": 0.22}, {"element": "Si", "depth_ang": 0.85, "neighbours_ang": "1 Si at 2.340, 1 Si at 2.359, 1 Si at 2.498, 1 Si at 2.597", "bader_charge_e": -0.12}, {"element": "Si", "depth_ang": 1.04, "neighbours_ang": "1 Si at 2.281, 1 Si at 2.354, 1 Si at 2.457", "bader_charge_e": -0.28}, {"element": "Si", "depth_ang": 1.25, "neighbours_ang": "1 Si at 2.345, 1 Si at 2.411, 1 Si at 2.457, 1 Si at 2.543", "bader_charge_e": 0.01}], "structure": {"cell_ang": [[2.72, -6.082, 0.0], [8.16, 6.082, 0.0], [0.0, 0.0, 31.4]], "atoms_ang": ["Si -2.339 0.317 6.774", "Si 0.968 3.258 7.818", "Si -8.571 6.834 8.090", "Si 0.488 5.365 7.088", "Si -3.843 1.897 7.621", "Si -1.430 5.498 8.554", "Si -10.749 9.717 9.179", "Si -3.010 7.240 8.024", "Si -6.561 5.577 8.607", "Si -4.082 7.925 9.994", "Si -13.724 12.128 10.495", "Si -5.520 9.620 9.189", "Si -9.578 7.839 9.936", "Si -6.812 10.314 11.070", "Si -16.272 14.631 11.737", "Si -8.160 12.175 10.593", "Si -12.202 10.376 11.028", "Si -9.538 12.768 12.372", "Si -19.062 17.005 12.926", "Si -10.890 14.572 11.715", "Si -14.987 12.758 12.359", "Si -12.241 15.206 13.548", "Si -21.761 19.463 14.156", "Si -13.614 17.026 12.929", "Si -17.681 15.206 13.548", "Si -14.961 17.639 14.764", "Si -24.481 21.896 15.373", "Si -16.321 19.463 14.156", "Si -20.401 17.639 14.764", "Si -17.681 20.072 15.981", "Si -27.201 24.329 16.589", "Si -19.041 21.896 15.373", "Si -23.121 20.072 15.981", "Si -20.401 22.504 17.197", "Si -29.921 26.762 17.805", "Si -21.761 24.329 16.589", "Si -25.841 22.504 17.197", "Si -23.107 24.942 18.424", "Si -32.615 29.210 18.995", "Si -24.481 26.762 17.805", "Si -28.539 24.963 18.427", "Si -25.831 27.396 19.638", "Si -35.399 31.592 20.325", "Si -27.184 29.199 18.981", "Si -31.330 27.336 19.616", "Si -28.561 29.793 20.761", "Si -38.023 34.129 21.418", "Si -29.910 31.654 20.284", "Si -33.877 29.840 20.859", "Si -31.201 32.347 22.164", "Si -41.041 36.391 22.746", "Si -32.639 34.043 21.359", "Si -36.853 32.251 22.174", "Si -33.711 34.728 23.329", "Si -43.758 40.071 23.732", "Si -35.291 36.470 22.799", "Si -39.030 35.134 23.264", "Si -37.209 36.603 24.265", "Si -45.263 41.650 24.579", "Si -37.690 38.710 23.536"]}}, "notes_on_the_results": {"doubts": ["From either of two starts, a single point for PBEsol's value kept under half the moments of the state that it repeats, so it may be another magnetic state's."]}, "run_times": ["r²SCAN relaxation of the crystal, in VASP (2 atoms): 70 s on 16 vCPUs (AMD EPYC).", "a search of cuts and their faces on the learned potential PET-MAD (30 atoms): 125 s on 16 vCPUs (Intel Xeon).", "r²SCAN relaxation of a slab, in VASP (30 atoms): 1,811 s on 16 vCPUs (AMD EPYC).", "r²SCAN trial of moments, in VASP (30 atoms): 638 s on 16 vCPUs (AMD EPYC).", "r²SCAN relaxation of a slab, from a shake, in VASP (30 atoms): 984 s on 16 vCPUs (AMD EPYC).", "r²SCAN single point of the closed cell, in VASP, 2 runs (30 atoms): 69 to 331 s each on 16 vCPUs (AMD EPYC).", "r²SCAN single point of a slab, in VASP, 3 runs (30 atoms): 172 to 2,687 s each on 16 vCPUs (AMD EPYC, Intel Xeon).", "r²SCAN single point of a partly opened cut, in VASP, 10 runs (30 atoms): 317 to 4,988 s each on 16 vCPUs (AMD EPYC, Intel Xeon).", "PBEsol relaxation of the crystal, in VASP (2 atoms): 32 s on 16 vCPUs (AMD EPYC).", "PBEsol single point of the closed cell, in VASP (30 atoms): 125 s on 16 vCPUs (AMD EPYC).", "PBEsol single point of a slab, in VASP, 3 runs (30 atoms): 283 to 1,402 s each on 16 vCPUs (AMD EPYC).", "PBEsol single point of a partly opened cut, in VASP (30 atoms): 235 s on 16 vCPUs (AMD EPYC).", "r²SCAN+rVV10 single point of the closed cell, in VASP (30 atoms): 249 s on 16 vCPUs (AMD EPYC).", "r²SCAN+rVV10 single point of a slab, in VASP, 2 runs (30 atoms): 864 to 2,371 s each on 16 vCPUs (AMD EPYC).", "r²SCAN+rVV10 single point of a partly opened cut, in VASP (30 atoms): 1,157 s on 16 vCPUs (AMD EPYC).", "HSE06 single point of the closed cell, in VASP (30 atoms): 311 s on 32 vCPUs (AMD EPYC).", "HSE06 single point of a slab, in VASP, 3 runs (30 to 60 atoms): 770 to 1,763 s each on 32 vCPUs (AMD EPYC, Intel Xeon).", "a search of faces in a wider cell on the learned potential PET-MAD, 6 runs (60 atoms): 1,178 to 5,030 s each on 16 vCPUs (AMD EPYC, Intel Xeon).", "r²SCAN relaxation of a slab, in VASP, 4 runs (60 atoms): 563 to 1,554 s each on 32 vCPUs (AMD EPYC).", "r²SCAN relaxation of a slab, from a shake, in VASP (60 atoms): 1,165 s on 32 vCPUs (AMD EPYC).", "r²SCAN single point of a slab, in VASP, 4 runs (60 atoms): 334 to 2,260 s each on 32 vCPUs (AMD EPYC, Intel Xeon).", "PBEsol single point of a slab, in VASP, 2 runs (60 atoms): 556 to 828 s each on 32 vCPUs (AMD EPYC).", "r²SCAN+rVV10 single point of a slab, in VASP, 2 runs (60 atoms): 713 to 1,097 s each on 32 vCPUs (AMD EPYC).", "r²SCAN phonons and stiffness of the unstrained crystal, in VASP (32 atoms): 748 s on 32 vCPUs (AMD EPYC)."]}